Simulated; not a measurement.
{"formula": "GdMoN3", "space_group": "C2/c", "property": "effective masses", "method": {"name": "r²SCAN without spin–orbit coupling or phonons, as the bare bands' conductivity masses, averaged over each edge's carriers at 300 K", "program": "The DFT code and BoltzTraP2 26.3.1", "known_error": "We have no test on magnets, whose masses depend strongly on the functional."}, "notes": ["A carrier's mass is the harmonic mean over directions.", "The distance to the next band is the least at one k-point, among the states within 0.1 eV of the edge.", "A density-of-states mass is that of one band with both spins which would hold as many carriers.", "Spin–orbit coupling on its heavy atoms can change the masses markedly.", "The moments are held in their order, which a real crystal may have lost at 300 K. Another order, even of nearly the same energy, can halve or double a heavy mass.", "Coordinates of k are in the reciprocal axes of the conventional cell.", "The remaining notes are on the crystal's structure and ground state.", "The gap in r²SCAN is typically 20 to 30% too narrow, by our tests.", "r²SCAN can choose the wrong magnetic order, or give one to a crystal that really has none."], "structure": {"cell": {"a": 10.86, "b": 9.468, "c": 6.19, "beta": 109.45}, "sites": [["Gd", "4e", 0, 0.0885, 0.25], ["Gd", "4e", 0, 0.691, 0.25], ["Mo", "8f", 0.2095, 0.4075, 0.2436], ["N", "8f", 0.112, 0.1128, 0.652], ["N", "8f", 0.1351, 0.2439, 0.1452], ["N", "8f", 0.1424, 0.4841, 0.4728]], "relaxed_in": "r²SCAN", "starting_structure": "a guess, made by putting other elements into another crystal's structure, and relaxing or resizing it with learned potentials"}, "values": {"electron_mass_mₑ": 2.2, "electron_masses_by_direction_mₑ": {"at 22° from [10−1]": 1.3, "along b": 2.7, "at 10° from [101]": 4.2}, "electron_density_of_states_mass_mₑ": 2.3, "effective_density_of_conduction_states_at_300_K_per_cm3": 8.5e+19, "conduction_bottom_at": "near k = (0.23, 0, −0.3)", "distance_to_the_next_conduction_band_of_its_spin_eV": 0.05, "distance_to_the_conduction_bottom_of_the_other_spin_eV": 0.05, "hole_mass_mₑ": 1.1, "hole_masses_by_direction_mₑ": {"at 12° from c": 0.67, "at 12° from the normal to the bc plane": 1.4, "along b": 2.3}, "hole_density_of_states_mass_mₑ": 0.79, "effective_density_of_valence_states_at_300_K_per_cm3": 1.7e+19, "valence_top_at": "Γ", "distance_to_the_next_valence_band_of_its_spin_eV": 0.09, "distance_to_the_valence_top_of_the_other_spin_eV": 0.11}, "ground_state": {"method": "r²SCAN", "program": "dft", "energy_above_hull_meV_per_atom": 0, "magnetic_order": "ferrimagnetic"}, "notes_on_the_results": {"notes": ["The remaining notes are on the crystal's structure and ground state.", "Its opposed Gd moments are equal, as in an antiferromagnet, and it counts as ferrimagnetic only because no symmetry relates their sites."]}, "run_times": {"this_property": ["r²SCAN single point with band energies, 7 runs (20 atoms, 120 k-points, spin-polarised): from 16 s (bands at 1 k-point) to 2.0 min (bands at 320 k-points) on 16 vCPUs (Intel Xeon), summing to 7.9 min.", "BoltzTraP2, band interpolation and Boltzmann transport (20 atoms, 17 bands, 575 irreducible k-points): 26 s on 4 vCPUs (Intel Xeon).", "Together these used 2.1 vCPU-hours."]}}